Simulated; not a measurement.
{"property": "how strain changes a point defect's energies", "host": "diamond", "formula": "C", "defect": "Sb on a site of C", "symbol": "Sb_C", "method": "Plane-wave PAW DFT, in a supercell of 256 sites with one k-point away from Γ, Gaussian smearing of 0.01 eV and no symmetry, at 0 K and without vibrations, dispersion or spin–orbit coupling. Each charge starts from its own lowest site, structure and spin, which a search of many sites, rebonded shapes and random moves had found in r²SCAN and HSE06, without strain. HSE06 relaxed the atoms to 0.005 eV/Å without strain, and to 0.01 at each strain of the series. DD-r²SCAN and r²SCAN each moved the atoms again, without strain. Each method has its own lattice and elastic constants, and its cutoff's middle is 390 eV in HSE06, 450 eV in DD-r²SCAN and 450 eV in r²SCAN. DD-r²SCAN is a dielectric-dependent global hybrid on r²SCAN, whose 17.3% of exact exchange is the inverse of r²SCAN's optical permittivity. G₀W₀ gives only the slope of the host's gap, on r²SCAN's orbitals and lattice and among 6×6×6 k-points. Each relaxed cell was searched for lower electronic states, with an open shell's net spin held. A strained one starts from the unstrained structure and magnetic order, so another form may come lower under strain. Dipoles come from the stress less the perfect supercell's, averaged over the defect's own symmetry. Charged formation energies have Kumagai and Oba's correction, with r²SCAN's static permittivity and its slope in the strain. Their dipoles take the band edge's own slope, in place of the program's estimated offset.", "known_error": "Against measurements, and as a share of their mean size, HSE06 missed the volumes of 12 dopants in Si, Ge, GaAs and diamond by 20% on average, the pressure shifts of 16 levels in Si, Ge, GaAs and InP by 19%, and the traceless dipoles of 6 defects in Si and diamond by 26%, with every clear sign right. Most of those levels' shifts are largely the band's own. No other host was checked, and so no oxide or nitride.", "definitions": "Strain and stress are positive in tension. The conventional cell's a lies along x and its b in the plane of x and y, and tensors are listed as xx, yy, zz, yz, xz and xy. The elastic dipole is minus the formation energy's slope in the strain, with the atoms' chemical potentials fixed. The relaxation volume is that energy's slope in the pressure, where 1 Å³ is 6.24 meV/GPa. It's the crystal's change of volume at a fixed number of sites. An atom's listed neighbours are only its nearest, and may leave out bonds that are over about a tenth longer. A charged defect's values depend on where its electrons go, and have the Fermi level tied to the valence band's top unless they name the conduction band. Where a strain splits either edge, dipoles and slopes take its mean, while the series takes the highest valence state and the lowest conduction one. Under biaxial strain the crystal is a film on the named plane with a free face, and under uniaxial stress a bar along the named direction with free sides, both by linear elasticity. Slopes are for the printed orientation under each equivalent plane or direction. The series takes at each sign the one that lowers the energy most, as if the defect could turn. Each charge is oriented and turned by itself, so the difference of two charges' printed slopes needn't be a level's.", "notes": ["At a biaxial strain of +1% in HSE06, the charge 0 may have changed its form, as its energy is 30 meV lower than the stresses account for.", "At a uniaxial strain of +1% in HSE06, the charge 0 may have changed its form, as its energy is 34 meV lower than the stresses account for."], "host_crystal": {"space_group": "Fd-3m", "a_b_c_Å": {"HSE06": [3.545, 3.545, 3.545], "DD-r²SCAN": [3.546, 3.546, 3.546], "r²SCAN": [3.56, 3.56, 3.56]}, "volume_per_atom_Å3": {"HSE06": 5.57, "DD-r²SCAN": 5.57, "r²SCAN": 5.64}, "bulk_modulus_GPa": {"HSE06": 471, "DD-r²SCAN": 471, "r²SCAN": 451}, "elastic_constants_in_HSE06_GPa": {"C11": 1138, "C12": 137, "C44": 609}, "band_gap_eV": {"HSE06": 5.33, "DD-r²SCAN": 5.62, "r²SCAN": 4.36}, "gap_under_pressure_meV_per_GPa": {"HSE06": 5.3, "DD-r²SCAN": 5.4, "r²SCAN": 5.1, "G₀W₀": 6.2}, "dipole_to_add_per_unit_charge_for_the_conduction_band_in_HSE06_eV": [2.5, 2.5, 2.5, 0.0, 0.0, 0.0]}, "states": [{"charge": 1, "net_spin_μB": 0, "structure_in_HSE06": {"point_group_within_0.04_Å": "-43m", "in_words": "One Sb has 4 C at 1.87 Å, and lies on a site of C, which in the perfect crystal has 4 neighbours at a mean 1.53 Å. The host's other largest moves are C by 0.33 Å, C by 0.33 Å, C by 0.33 Å and C by 0.33 Å.", "nearest_atoms_Å": ["Sb 0.00 0.00 0.00", "C 1.08 -1.08 -1.08", "C -1.08 1.08 -1.08", "C -1.08 -1.08 1.08", "C 1.08 1.08 1.08"]}, "Bader_charges_and_volumes_in_HSE06": "Sb +2.06 e and 9.8 Å³", "elastic_dipole_eV": {"HSE06": [48.9, 48.9, 48.9, 0.0, 0.0, 0.0], "DD-r²SCAN": [49.6, 49.6, 49.6, 0.0, 0.0, 0.0], "r²SCAN": [48.6, 48.6, 48.6, 0.0, 0.0, 0.0]}, "relaxation_volume_Å3": {"HSE06": 16.6, "DD-r²SCAN": 16.9, "r²SCAN": 17.3}, "relaxation_volume_with_the_Fermi_level_at_the_conduction_band_Å3": {"HSE06": 17.5, "DD-r²SCAN": 17.7, "r²SCAN": 18.1}, "slopes_of_the_formation_energy": {"meV_per_%_of_biaxial_strain": {"(0 0 1), (0 1 0), (1 0 0)": {"HSE06": -860, "DD-r²SCAN": -882, "r²SCAN": -867}}, "meV_per_%_of_strain_under_uniaxial_stress": {"[1 1 0], [1 -1 0], [1 0 -1], [0 1 1], [1 0 1], [0 1 -1]": {"HSE06": -426, "DD-r²SCAN": -436, "r²SCAN": -428}}}}, {"charge": 0, "net_spin_μB": 1, "structure_in_HSE06": {"point_group_within_0.04_Å": "3m", "in_words": "One Sb has 4 C at 1.88 to 1.91 Å, and lies on a site of C, which in the perfect crystal has 4 neighbours at a mean 1.53 Å. The host's other largest moves are C by 0.38 Å, C by 0.38 Å and C by 0.38 Å. The largest moments, in μB, are 0.16 on Sb.", "nearest_atoms_Å": ["Sb 0.00 0.00 0.00", "C 1.20 1.03 1.03", "C -1.03 1.03 -1.20", "C -1.03 -1.20 1.03", "C 1.10 -1.10 -1.10"]}, "Bader_charges_and_volumes_in_HSE06": "Sb +1.91 e and 10.1 Å³", "elastic_dipole_eV": {"HSE06": [51.1, 51.1, 51.1, -6.2, 6.2, 6.2], "DD-r²SCAN": [51.9, 51.9, 51.9, -6.2, 6.2, 6.2], "r²SCAN": [50.8, 50.8, 50.8, -5.8, 5.8, 5.8]}, "relaxation_volume_Å3": {"HSE06": 17.4, "DD-r²SCAN": 17.7, "r²SCAN": 18.0}, "slopes_of_the_formation_energy": {"meV_per_%_of_biaxial_strain": {"(0 0 1), (0 1 0), (1 0 0)": {"HSE06": -899, "DD-r²SCAN": -923, "r²SCAN": -906}}, "meV_per_%_of_strain_under_uniaxial_stress": {"[1 1 0], [1 0 1], [0 1 -1]": {"HSE06": -508, "DD-r²SCAN": -520, "r²SCAN": -506}, "[1 -1 0], [1 0 -1], [0 1 1]": {"HSE06": -382, "DD-r²SCAN": -394, "r²SCAN": -388}}}}], "levels": [{"transition": "(+1/0)", "notes": ["In r²SCAN it lies outside the gap."], "above_the_valence_band_eV": {"HSE06": 5.18, "DD-r²SCAN": 5.33, "r²SCAN": 4.44}, "growth_of_its_distance_from_the_valence_band_meV_per_GPa": {"HSE06": 5, "DD-r²SCAN": 5, "r²SCAN": 5}, "growth_of_its_distance_from_the_conduction_band_meV_per_GPa": {"HSE06": 1, "DD-r²SCAN": 1, "r²SCAN": 0}}], "agreement_of_the_methods": "Each of the defect's volumes and slopes has 3 methods. Of the 9 that aren't close to zero, they agree on every sign, and their range is a median 3% of the largest size. They agree on the order of the charges' volumes.", "series_in_HSE06": {"hydrostatic_pressure": {"volume_change_%": [-1.5, 0.0, 1.5], "pressure_GPa": [7.27, 0.0, -6.85], "band_gap_eV": [5.365, 5.327, 5.29], "charge_+1": {"change_in_formation_energy_meV": [742, 0, -723], "the_same_at_the_conduction_band_meV": [780, 0, -760], "mean_distance_from_Sb_to_its_4_nearest_C_Å": [1.86, 1.867, 1.874]}, "charge_0": {"change_in_formation_energy_meV": [776, 0, -757], "mean_distance_from_Sb_to_its_4_nearest_C_Å": [1.88, 1.888, 1.896]}, "(+1/0)_above_the_valence_band_eV": [5.211, 5.177, 5.143]}, "biaxial_strain_on_(0 0 1)_unless_another_is_named": {"strain_%": [-2.0, -1.0, 0.0, 1.0, 2.0], "stress_GPa": [-26.75, -12.89, 0.0, 11.97, 23.08], "volume_change_per_unit_strain": 1.76, "band_gap_eV": [5.068, 5.2, 5.327, 4.951, 4.59], "rise_of_the_valence_top_beyond_its_mean_slope_meV": [146, 69, 0, 130, 254], "what_spin–orbit_coupling_would_add_to_that_rise_meV": [0, 0, 0, -5, -5], "charge_+1": {"change_in_formation_energy_meV": [1900, 938, 0, -721, -1429], "the_same_at_the_conduction_band_meV": [1641, 811, 0, -1097, -2166], "mean_distance_from_Sb_to_its_4_nearest_C_Å": [1.85, 1.859, 1.867, 1.875, 1.884]}, "charge_0": {"change_in_formation_energy_meV": [1723, 868, 0, -1000, -2034], "mean_distance_from_Sb_to_its_4_nearest_C_Å": [1.867, 1.878, 1.888, 1.893, 1.899]}, "(+1/0)_above_the_valence_band_eV": [5.0, 5.107, 5.177, 4.897, 4.572]}, "uniaxial_stress_along_[1 1 0]_unless_another_is_named": {"strain_%": [-1.0, 0.0, 1.0], "stress_GPa": [-12.67, 0.0, 11.93], "volume_change_per_unit_strain": 0.87, "band_gap_eV": [5.246, 5.327, 5.129], "rise_of_the_valence_top_beyond_its_mean_slope_meV": [52, 0, 63], "what_spin–orbit_coupling_would_add_to_that_rise_meV": [-4, 0, -4], "charge_+1": {"change_in_formation_energy_meV": [480, 0, -360], "the_same_at_the_conduction_band_meV": [399, 0, -558], "mean_distance_from_Sb_to_its_4_nearest_C_Å": [1.863, 1.867, 1.871]}, "charge_0": {"direction": ["[1 -1 0]", null, "[1 1 0]"], "change_in_formation_energy_meV": [381, 0, -622], "mean_distance_from_Sb_to_its_4_nearest_C_Å": [1.885, 1.888, 1.892]}, "(+1/0)_above_the_valence_band_eV": [5.078, 5.177, 4.915]}}, "run_times": ["HSE06 relaxation and search for lower states of the perfect supercell, in the DFT code (256 atoms): 571 s on 8 vCPUs (AMD EPYC).", "HSE06 relaxation and search for lower states, in the DFT code, 2 runs (256 atoms): 1,928 to 2,401 s each on 8 vCPUs (Intel Xeon).", "HSE06 relaxations and searches for lower states under strain of the perfect supercell, in the DFT code, 2 runs (256 atoms): 35 to 40 s each on one H200.", "HSE06 relaxations and searches for lower states under strain of the perfect supercell, in the DFT code, 2 runs (256 atoms): 37 to 60 s each on one H100.", "HSE06 relaxations and searches for lower states under strain, in the DFT code, 2 runs (256 atoms): 6,569 to 19,031 s each on 8 vCPUs (AMD EPYC, Intel Xeon).", "HSE06 relaxation and search for lower states, in the DFT code (256 atoms): 40 s on one H100.", "DD-r²SCAN relaxation and search for lower states of the perfect supercell, in the DFT code (256 atoms): 37 s on one H200.", "DD-r²SCAN relaxation and search for lower states, in the DFT code, 2 runs (256 atoms): 37 to 43 s each on one H100.", "r²SCAN relaxation and search for lower states of the perfect supercell, in the DFT code (256 atoms): 114 s on 8 vCPUs (AMD EPYC).", "r²SCAN relaxation and search for lower states, in the DFT code, 2 runs (256 atoms): 220 to 234 s each on 8 vCPUs (AMD EPYC, Intel Xeon)."]}